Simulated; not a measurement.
{"property": "nucleation of a metal on a surface: a small cluster, flat against heaped", "metal": "Sb", "atoms": 5, "substrate": "bare TiC(100)", "series": ["Sb clusters on bare TiC(100), by the number of atoms", "Clusters of 5 atoms on bare TiC(100), by the metal", "Clusters of 5 Sb atoms, by the substrate"], "slab": "The slab was cut from the bulk crystal, with 4 atomic layers. The lowest 2 are held at the bulk's places. Its cell has 104 atoms. ", "method": "Plane-wave PAW DFT, with a dipole correction, a 3×3 k-mesh and 0.15 eV of Gaussian smearing, from which the energies are extrapolated to none. r²SCAN+rVV10 (cutoff 450 eV) chose the structures. RPBE (420 eV) and PBEsol (420 eV) relaxed those again wherever they give a value, with no wider search. All are on r²SCAN+rVV10's lattice. In the DFT code each final energy had a search for lower electronic states with collinear spins, which doesn't try every magnetic order. There is no spin–orbit, zero-point or thermal term, and no vibrations were calculated. The free atom is in each method's lowest state, which needn't be the real atom's.", "search": "The learned potentials PET-MAD-S v1.6.0 and PET-OMat-S v1.0.0 (with D3) and a third one relaxed 470 random, grown and altered starts, and any that split or came within 4.3 Å of its periodic image was dropped. r²SCAN+rVV10 at 450 eV on a 2×2 k-mesh shifted off Γ began to relax 23 of their low structures, and went on with 6, of which 4 had the full settings. A potential also chose some of the relaxations' steps, but every structure here ends on DFT's own forces (at most 0.06 eV/Å, or 0.08 in the other relaxed methods).", "definitions": "A cluster is heaped if an atom sits on top of others, or stands over 1.2 Å above one and clearly further from the slab, so an upright one counts. Any other is called flat, and can be tilted, puckered or even three-dimensional. Either may be a saddle. One under which a bond of the slab has parted counts apart, as reacted. Reactions, alloying and defects weren't searched for. But for their difference, the energies are of the lower of flat and heaped, and a positive binding is a gain.", "known_errors": "This method missed our own marks against measurements. In r²SCAN+rVV10, dimers' binding on metals had a median error of 47% (0.09 eV; always guessing the measured median gives 34%), too strong in 6 of 14, with the right sign in 10 of 11 changes over 0.1 eV. Lone atoms' binding, nearly all on metals, had a median error of 26% (0.53 eV; always guessing the measured median gives 15%), too strong in 21 of 26, with the right sign in 48 of 62 changes over 0.1 eV. Whether the flat cluster of six is the lower gave the observed wetting in 50 of 59 pairs, and wrongly said 'wets' in 9 and 'does not wet' in 0, while guessing that metals alone are wetted gets 50. No nitride, silica or passivated face was among these. A search of twice the effort from another seed, on 25 random pairs of this sort, ended over 0.1 eV lower for 8 of 129 structures and as much higher for 1 (by at most 1.2 eV, or 11% of that one's binding against free atoms). It found 6 forms that the first hadn't, and missed 3. With a denser mesh (and a metal one layer thicker) or a wider sheet, the binding per atom of 12 clusters of four against free atoms moved by at most 0.09 eV (2%). Heaped less flat moved by at most 0.11 eV (10% of its mean size), but for one case whose new search missed the lowest heap, by 2.0 eV.", "energies_eV": {"heaped less flat, for the whole cluster (positive if flat is lower)": {"r²SCAN+rVV10": 1.21, "RPBE": 0.91, "PBEsol": 1.18}, "binding per atom, against lone adatoms": {"r²SCAN+rVV10": 0.54, "RPBE": 0.49, "PBEsol": 0.53}, "binding of the last atom, against a lone adatom": {"r²SCAN+rVV10": 0.34, "RPBE": 0.32, "PBEsol": 0.37}, "binding per atom, against free atoms": {"r²SCAN+rVV10": 3.24, "RPBE": 2.51, "PBEsol": 3.56}, "binding against two clusters, of 3 and 2 atoms": {"r²SCAN+rVV10": -0.03, "RPBE": -0.01, "PBEsol": 0.11}}, "agreement_on_the_sign": {"heaped less flat, for the whole cluster (positive if flat is lower)": "all 3 methods agree", "binding per atom, against lone adatoms": "all 3 methods agree"}, "structures_in_r²SCAN+rVV10": {"surface_cell_ang": [[11.02, 0.0], [0.0, 11.02]], "flat": {"shape": "planar", "raised_atoms": 0, "distances_between_neighbours_ang": [2.95, 2.96, 3.08, 3.26], "each_atom's_nearest_in_the_slab_ang": ["C 2.16", "C 2.14", "C 2.15", "C 2.15", "C 2.14"], "heights_over_the_clean_slab's_highest_atom_but_H_ang": [2.15, 2.1, 2.1, 2.17, 2.07], "largest_move_of_a_slab_atom_but_H_ang": 0.08, "bader_charge_e": 0.73, "atoms'_Hirshfeld_moments_muB": [0.0, 0.0, 0.0, 0.0, 0.0], "moment_of_the_cell_muB": 0.0, "work_function_eV": 4.03, "binding_within_the_cluster_lifted_off_and_frozen_eV": 5.84, "binding_of_that_frozen_cluster_to_the_slab_eV": 10.38, "distance_to_its_periodic_image_ang": 6.0, "atoms_from_its_middle_ang": ["Sb -0.98 2.13 0.03", "Sb 1.76 0.35 -0.02", "Sb 2.53 -3.98 -0.02", "Sb 0.13 -2.26 0.05", "Sb -3.44 3.76 -0.05"], "nearest_slab_atoms_ang": ["C -3.43 3.73 -2.18", "C 1.68 0.34 -2.16", "C 2.53 -3.91 -2.17", "C -0.02 -2.21 -2.09", "C -0.88 2.03 -2.12", "Ti 3.84 0.75 -2.23", "Ti -3.85 5.87 -2.23", "Ti -1.28 4.19 -2.21", "Ti 2.95 -6.06 -2.24", "Ti 2.17 -1.78 -2.20", "Ti -5.57 3.30 -2.23", "Ti -3.04 1.56 -2.20", "Ti 0.38 -4.38 -2.22", "Ti 1.27 2.50 -2.22", "Ti 4.68 -3.47 -2.23", "Ti -0.49 -0.09 -2.21", "Ti -2.18 -2.64 -2.23"]}, "heaped": {"shape": "three-dimensional", "raised_atoms": 1, "distances_between_neighbours_ang": [2.84, 2.84, 2.88, 3.1, 3.59], "each_atom's_nearest_in_the_slab_ang": ["C 2.15", "C 2.22", "C 2.22", "Ti 3.49", "C 2.19"], "heights_over_the_clean_slab's_highest_atom_but_H_ang": [2.17, 2.16, 2.13, 3.43, 2.14], "largest_move_of_a_slab_atom_but_H_ang": 0.1, "bader_charge_e": 0.61, "atoms'_Hirshfeld_moments_muB": [0.0, 0.0, 0.0, 0.0, 0.0], "moment_of_the_cell_muB": 0.0, "work_function_eV": 4.17, "binding_within_the_cluster_lifted_off_and_frozen_eV": 7.18, "binding_of_that_frozen_cluster_to_the_slab_eV": 7.82, "distance_to_its_periodic_image_ang": 4.4, "atoms_from_its_middle_ang": ["Sb 3.30 -0.57 -0.24", "Sb 1.16 1.68 -0.25", "Sb 0.03 -2.04 -0.28", "Sb -1.00 0.27 1.03", "Sb -3.50 0.66 -0.27"], "nearest_slab_atoms_ang": ["C 3.61 -0.62 -2.36", "C -3.16 0.22 -2.39", "C -0.59 -1.47 -2.33", "C 1.08 1.10 -2.39", "Ti -0.19 -3.66 -2.54", "Ti 0.65 3.27 -2.53", "Ti -3.59 2.42 -2.50", "Ti 1.52 -1.08 -2.53", "Ti -5.28 -0.21 -2.50", "Ti 3.24 1.57 -2.53", "C 1.94 -3.21 -2.44", "Ti -1.04 0.72 -2.44", "Ti 4.05 -2.80 -2.52", "C -5.70 1.96 -2.42", "C 2.80 3.64 -2.43"]}}, "lone_adatom": {"binding_against_the_free_atom_eV": {"r²SCAN+rVV10": 2.71, "RPBE": 2.02, "PBEsol": 3.04}, "in_r²SCAN+rVV10": {"each_atom's_nearest_in_the_slab_ang": ["C 2.34, C 2.34, Ti 2.66, Ti 2.66"], "heights_over_the_clean_slab's_highest_atom_but_H_ang": [1.95], "largest_move_of_a_slab_atom_but_H_ang": 0.16, "bader_charge_e": 0.28, "atoms'_Hirshfeld_moments_muB": [0.0], "moment_of_the_cell_muB": 0.0, "work_function_eV": 4.36}}, "free_atom's_unpaired_electrons": {"r²SCAN+rVV10": 3.0, "RPBE": 3.0, "PBEsol": 3.0}, "clean_slab_in_r²SCAN+rVV10": {"work_function_eV": 4.5}, "other_runs": "Those of the lone adatom, the clean slab and the other references are in this pair's record of two atoms, and each smaller cluster's in its own.", "run_times": ["relaxations with a learned potential, and not DFT, 5 runs (109 atoms): 1 to 19 s each on one shared H100.", "search for a cluster's structures on the learned potential PET-MAD-S v1.6.0 (109 atoms): 1,065 s on 8 vCPUs (AMD EPYC).", "search for a cluster's structures on the learned potential PET-OMat-S v1.0.0 (109 atoms): 401 s on 8 vCPUs (AMD EPYC).", "r²SCAN+rVV10 points of a first look at a cluster, in the DFT code, 12 runs (109 atoms): 10 to 18 s each on one H100.", "r²SCAN+rVV10 points of a first look at a cluster (first steps chosen on PET-MAD-S v1.6.0, corrected to them), in the DFT code, 4 runs (109 atoms): 19 to 46 s each on one H100.", "r²SCAN+rVV10 points of a first look at a cluster (first steps chosen on PET-OMat-S v1.0.0, corrected to them), in the DFT code, 7 runs (109 atoms): 16 to 26 s each on one H100.", "r²SCAN+rVV10 points that relax a cluster, with the search for lower states, in the DFT code, 3 runs (109 atoms): 32 to 38 s each on one H100.", "r²SCAN+rVV10 points that relax a cluster, with the search for lower states (first steps chosen on PET-OMat-S v1.0.0, corrected to them), in the DFT code (109 atoms): 41 s on one H100.", "RPBE points that relax a cluster, with the search for lower states, in the DFT code, 2 runs (109 atoms): 23 s each on one H100.", "PBEsol points that relax a cluster, with the search for lower states, in the DFT code, 2 runs (109 atoms): 23 to 26 s each on one H100.", "r²SCAN+rVV10 single points of a cluster lifted off its slab, with the search for lower states, in the DFT code, 2 runs (5 atoms): 14 to 16 s each on one H100."]}